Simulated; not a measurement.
{"series": "Core-level shifts of the host's atoms around a guest on a site of O in cuprite Cu₂O", "what_changes": "the guest and the charge, and with them at times the shape or the kind of site", "about": "These values are gathered from the members' own records, and the series may have further members that aren't given here. A pair of members is compared in the methods that have both. The methods disagree on it if two put it in opposite orders, each by more than any stated margin, and it's otherwise too close to tell if one is within that margin. Signs are counted likewise. A percentage is null where the mean size is within the margin. Agreement between methods doesn't show that they're right.", "quantities": [{"quantity": "the Cu 2p shift of the defect's own Cu, or else of the one whose bonds it changes most, or if our count of bonds finds none, of the one within 5.5 Å that has the largest initial-state shift, against its own site in the perfect crystal (or, if it's on none, the mean of the sites), in eV", "methods_and_checks": ["Each is a ΔSCF shift in VASP, with a whole core hole, on r²SCAN's structure in a cell of 120 sites, and is positive for a higher binding energy. A small v is a vacancy. This method missed its lab check: r²SCAN's shifts of hosts' atoms were a mean 56% off those measured for the same bonds at surfaces, at interfaces and in films, mostly too large at charged defects and too small at neutral ones, and its shifts of guests were 89% off. That of Si–H in silicon had the wrong sign, and no metal's line was checked."], "members": [{"member": "Cl_O(+1)", "note": "The Cu is on or near a site of its own, 2.1 Å from the nearest part of the defect, and has 1 O at 1.83 Å and 1 Cl at 2.13 Å.", "r²SCAN": 1.11, "HSE06": 1.24, "PBEsol": 1.05}, {"member": "N_O(-1)", "note": "The Cu is on or near a site of its own, 1.8 Å from the nearest part of the defect, and has 1 N at 1.81 Å and 1 O at 1.87 Å.", "r²SCAN": -0.64, "HSE06": -0.78, "PBEsol": -0.59}], "agreement": {"margin": 0.1, "all methods": {"on_each_member's_sign": {"agree": 2, "disagree": 0}, "on_each_pair's_order": {"agree": 1, "disagree": 0}}, "HSE06 against r²SCAN": {"on_each_member's_sign": {"agree": 2, "disagree": 0}, "on_each_pair's_order": {"agree": 1, "disagree": 0}, "mean_difference": -0.005, "mean_absolute_difference_as_percent_of_the_mean_size": 15.4, "mean_absolute_difference_in_changes_between_members_as_percent_of_their_mean_size": 15.4}, "PBEsol against r²SCAN": {"on_each_member's_sign": {"agree": 2, "disagree": 0}, "on_each_pair's_order": {"agree": 1, "disagree": 0}, "mean_difference": -0.005, "mean_absolute_difference_as_percent_of_the_mean_size": 6.3, "mean_absolute_difference_in_changes_between_members_as_percent_of_their_mean_size": 6.3}}}, {"quantity": "the O 1s shift of any O that is bonded to H, or else of the defect's own O, or else of the one whose bonds it changes most, or if our count of bonds finds none, of the one within 5.5 Å that has the largest initial-state shift, against its own site in the perfect crystal (or, if it's on none, the mean of the sites), in eV", "methods_and_checks": ["Each is a ΔSCF shift in VASP, with a whole core hole, on r²SCAN's structure in a cell of 120 sites, and is positive for a higher binding energy. A small v is a vacancy. This method missed its lab check: r²SCAN's shifts of hosts' atoms were a mean 56% off those measured for the same bonds at surfaces, at interfaces and in films, mostly too large at charged defects and too small at neutral ones, and its shifts of guests were 89% off. That of Si–H in silicon had the wrong sign, and no metal's line was checked."], "members": [{"member": "Cl_O(+1)", "note": "The O is on or near a site of its own, 3.6 Å from the nearest part of the defect, and has 4 Cu at 1.83 to 1.84 Å. It was chosen for its initial-state shift.", "r²SCAN": 0.55, "HSE06": 0.6, "PBEsol": 0.53}, {"member": "N_O(-1)", "note": "The O is on or near a site of its own, 3.7 Å from the nearest part of the defect, and has 4 Cu at 1.83 to 1.87 Å. It was chosen for its initial-state shift.", "r²SCAN": -0.57, "HSE06": -0.59, "PBEsol": -0.56}], "agreement": {"margin": 0.1, "all methods": {"on_each_member's_sign": {"agree": 2, "disagree": 0}, "on_each_pair's_order": {"agree": 1, "disagree": 0}}, "HSE06 against r²SCAN": {"on_each_member's_sign": {"agree": 2, "disagree": 0}, "on_each_pair's_order": {"agree": 1, "disagree": 0}, "mean_difference": 0.015, "mean_absolute_difference_as_percent_of_the_mean_size": 6.2, "mean_absolute_difference_in_changes_between_members_as_percent_of_their_mean_size": 6.2}, "PBEsol against r²SCAN": {"on_each_member's_sign": {"agree": 2, "disagree": 0}, "on_each_pair's_order": {"agree": 1, "disagree": 0}, "mean_difference": -0.005, "mean_absolute_difference_as_percent_of_the_mean_size": 2.7, "mean_absolute_difference_in_changes_between_members_as_percent_of_their_mean_size": 2.7}}}]}